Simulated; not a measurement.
{"property": "binding of a point defect to a dislocation", "host": "Nb", "host_structure": "bcc", "dislocation": "1/2⟨111⟩ screw dislocation", "burgers_vector": "1/2⟨111⟩, 2.83 Å long", "line": "⟨111⟩", "defect": "P in place of Nb", "series": ["Substitutes for Nb, and its vacancy, at the 1/2⟨111⟩ screw dislocation in Nb, by defect", "P in place of Nb at the dislocations of Nb, by dislocation", "Substitutional P at the 1/2⟨111⟩ screw dislocation in bcc elements, by host"], "definition": "The defect's energy in the perfect crystal less that at its best place found at the core, each over the same cell without it, so that a positive value means attraction. The defect is defined by the atoms added and removed, and may take any shape.", "cell": "A periodic cell of 405 atoms, 8.5 Å long along the line, has two straight dislocations of opposite sign. Each lies 20 Å from the nearest other, and the cell was strained to cancel its mean normal stresses across the line, which leaves shear stresses of up to 0.1 GPa. One dislocation takes the defect.", "method": "Plane-wave PAW DFT in our DFT code, at 0 K, with no vibrations or spin–orbit coupling. Every run has a cutoff of 330 eV (the middle of its fade, and below the program's default for many elements) and Gaussian smearing of 0.25 eV. PBEsol relaxed the structures, at its own lattice. The values in r²SCAN and RPBE are single points on those, scaled to each one's own volume. Each supercell's energy follows our DFT code's search for lower electronic states, magnetic ones included. The reference is a perfect supercell of 216 atoms with the same length along the line. Forces are under 0.02 eV/Å, with the atoms over 11 Å across the line from the defect held, on a 1×1×2 k-mesh that is shifted by a quarter step. Half-shifted meshes of 2×2×7 and 3×3×7 in the two cells, run from the same moments with no new search, change PBEsol's binding by +0.08 eV, which is added to each method's value. They also decide between places within 0.08 eV.", "search": "At the core the learned potential PET-MAD made 31 relaxations, from unlike sites and from random leaps. DFT relaxed 5 structures: the lowest of those and some sites picked for their strain or bonding. The perfect crystal was searched likewise, with 1 in DFT.", "known_errors": "This kind of calculation narrowly missed its check against measurements. r²SCAN gave 9 of 13 bindings within a factor of 1.5 (median error 18%), while H in Al, N in Fe, O in Ta and Ag in Al were 36 to 70% too weak. Differences between like cases had 13 of 16 signs right, but a median error of 53%, where 50% was allowed. That covers only the hosts Al, Fe, Ni, Cu, Ag, Ta and W. In a test with embedded-atom potentials, this cell bound a vacancy 1% more strongly in W and 7% more strongly in Fe than a cell over twice as wide. In 5 DFT repeats, a line at least half as long again changed the binding by 0.015 eV (3%) on average. In 11 random cases, a search twice as wide and from another seed changed none by over 0.03 eV (3%). On nine bindings in Al, Cu, Mo and W, eight of them in smaller cells, r²SCAN in VASP differed by 0.012 eV (2%) on average, and by at most 0.035 eV (9%). On 27 in Al, Nb and Ta it differed by 0.029 eV (4%) on average, and most for Fe, whose moments differed too: by 0.12 eV (14%) in Ta, and by 0.23 eV in Nb, where our DFT code found no binding. In 58 tests of r²SCAN, PBEsol and RPBE on small cells, these settings gave forces within 0.5% of those at 600 eV with the default cores.", "binding_energy_eV": {"PBEsol": 0.51, "r²SCAN": 0.56, "RPBE": 0.59}, "agreement": "All find attraction. They span 0.08 eV, or 14% of their mean size.", "by_place": {"about": "PBEsol's binding at each unlike place that it relaxed, on the relaxations' mesh, plus the finer meshes' change of the best place's binding. So the other rows can be 0.1 eV off.", "columns": ["x from the core's middle (Å)", "y", "the clean site's volume (% over the crystal's)", "nearest atoms", "binding (eV)"], "rows": [[-1.6, -0.8, 2.8, "10 Nb at 2.62–3.10 Å", 0.51], [0.2, 2.1, 2.7, "10 Nb at 2.61–3.08 Å", 0.53], [-2.7, 1.8, 0.8, "12 Nb at 2.63–3.24 Å", 0.41], [9.6, -9.7, 0.1, "14 Nb at 2.75–3.33 Å", 0.08, "between the dislocations"], [1.5, 8.8, -0.6, "13 Nb at 2.68–3.26 Å", 0.03]]}, "structures_in_PBEsol": {"about": "Of the main states. Atoms are given in Å from the guest, with z along the line, and at the core y normal to {110}. The crystal's nearest neighbours are 2.83 Å apart. A Löwdin charge depends on its basis, and suits only a comparison of the two places.", "clean_core": {"atoms_unlike_the_crystal's_by_common_neighbour_analysis_in_2.83_ang_of_line": {"other": 3}}, "at_the_core": {"ang_from_the_core's_middle": 1.7, "clean_site's_Voronoi_volume_percent_over_the_crystal's": 2.8, "nearest_atoms": "10 Nb at 2.62–3.10 Å", "ang_off_its_site": 0.39, "host_atoms_that_moved_over_0.3_bonds": 0, "Lowdin_charge_e": -0.2, "moment_added_to_the_cell_muB": 0.0, "atoms": ["P 0.00 0.00 0.00", "Nb -0.92 2.44 0.25", "Nb -1.01 -2.13 1.15", "Nb 1.65 -2.02 -0.27", "Nb -2.35 0.23 -1.15", "Nb 0.35 0.28 -2.61", "Nb 0.42 0.14 2.62", "Nb -1.02 -2.07 -1.69", "Nb -2.31 0.20 1.68", "Nb 1.68 2.43 0.82", "Nb 2.98 0.21 -0.85", "Nb 3.17 0.18 2.04", "Nb 1.75 2.62 -2.08", "Nb 1.79 -2.21 2.57", "Nb -1.01 2.65 -2.58", "Nb -0.95 2.54 3.13", "Nb 1.72 -2.09 -3.14"]}, "in_the_perfect_crystal": {"nearest_atoms": "14 Nb at 2.78–3.25 Å", "ang_off_its_site": 0.01, "host_atoms_that_moved_over_0.3_bonds": 0, "Lowdin_charge_e": -0.24, "moment_added_to_the_cell_muB": 0.0, "atoms": ["P 0.00 0.00 0.00", "Nb 0.00 0.00 2.78", "Nb 2.63 0.00 0.92", "Nb 0.00 0.00 -2.78", "Nb 1.31 -2.27 -0.93", "Nb -1.32 2.28 0.92", "Nb -1.32 -2.28 0.93", "Nb -2.63 0.00 -0.93", "Nb 1.31 2.28 -0.94", "Nb 1.31 -2.28 1.87", "Nb 1.32 2.28 1.86", "Nb -2.64 0.00 1.87", "Nb 2.63 0.00 -1.88", "Nb -1.32 -2.28 -1.88", "Nb -1.32 2.29 -1.88"]}}, "run_times": ["PBEsol relaxation of the host alone in the dipole's cell, with a search for lower electronic states, in our DFT code (405 atoms): 86 s on one H200.", "a search of a defect's sites and shapes, with the learned potential PET-MAD, 2 runs (216 to 405 atoms): 83 to 111 s each on 16 vCPUs (AMD EPYC).", "PBEsol relaxation of the defect in the dipole's cell, with a search for lower electronic states, in our DFT code, 5 runs (405 atoms): 77 to 82 s each on one H100.", "PBEsol single point of the host alone in the dipole's cell, on a finer mesh, in our DFT code (405 atoms): 27 s on one H200.", "PBEsol single point of the defect in the dipole's cell, on a finer mesh, in our DFT code, 2 runs (405 atoms): 31 s each on one H100.", "r²SCAN single point of the defect in the dipole's cell, with a search for lower electronic states, in our DFT code (405 atoms): 121 s on one H100.", "r²SCAN single point of the host alone in the dipole's cell, with a search for lower electronic states, in our DFT code (405 atoms): 124 s on one H100.", "RPBE single point of the defect in the dipole's cell, with a search for lower electronic states, in our DFT code (405 atoms): 70 s on one H100.", "RPBE single point of the host alone in the dipole's cell, with a search for lower electronic states, in our DFT code (405 atoms): 76 s on one H200.", "PBEsol relaxation of the host alone in the perfect supercell, with a search for lower electronic states, in our DFT code (216 atoms): 707 s on 16 vCPUs (AMD EPYC).", "PBEsol relaxation of the defect in the perfect supercell, with a search for lower electronic states, in our DFT code (216 atoms): 28 s on one H100.", "PBEsol single point of the host alone in the perfect supercell, on a finer mesh, in our DFT code (216 atoms): 22 s on one H200.", "PBEsol single point of the defect in the perfect supercell, on a finer mesh, in our DFT code (216 atoms): 20 s on one H100.", "r²SCAN single point of the defect in the perfect supercell, with a search for lower electronic states, in our DFT code (216 atoms): 41 s on one H100.", "r²SCAN single point of the host alone in the perfect supercell, with a search for lower electronic states, in our DFT code (216 atoms): 1,597 s on 16 vCPUs (AMD EPYC).", "RPBE single point of the defect in the perfect supercell, with a search for lower electronic states, in our DFT code (216 atoms): 25 s on one H100.", "RPBE single point of the host alone in the perfect supercell, with a search for lower electronic states, in our DFT code (216 atoms): 891 s on 16 vCPUs (AMD EPYC)."]}